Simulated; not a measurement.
{"title": "Ordered monolayers of R–PO(OH)₂ (R = dodecyl) on bare Ta(110)", "method": "Plane-wave PAW DFT in VASP 6.6.1, at 0 K with no vibrations. rev-vdW-DF2 relaxed the structures, and r²SCAN+rVV10, optB88-vdW and BEEF-vdW are single points on those. The three vdW-DFs use VASP's recommended PAW datasets at 500 eV, and r²SCAN+rVV10 harder ones at 600 eV. The single points have real-space projectors, a dipole correction and on a metal a finer mesh of k-points than the relaxations. Smearing is Gaussian, of 0.15 eV on a metal and otherwise 0.03, and energies are extrapolated to none. At each density, rigid molecules with extended chains were packed from random starts, the learned potential PET-MAD-S with D3 relaxed and varied the best of those, and DFT relaxed the lowest few. The free molecule is the lowest of up to four conformers, with its chain extended. A second search on the potential began from the lowest arrangements of the heads and their protons that it had found with ethyl tails. Where a layer seemed to lie too high it had a further start, which was built from a like layer with another tail or on a like face, or came from a longer search on the potential.", "known_errors": "This kind of calculation missed our marks against measured monolayers, each of which was compared at its measured density, or else at the one with the lowest energy per molecule. For 33 layers the change of work function was off by 0.5 to 0.6 eV (69 to 87%, by the functional), mostly too negative, which is about as poor as guessing one value. Only 8 of those were measured from a clean face, and there rev-vdW-DF2 was off by 0.4 eV (56%). The tilts of 22 were off by 23° (109%), mostly too large. The thicknesses of 13 were off by 18%, and the densities of 18 by 19%, both mostly too small. The energies are unchecked. A second, harder search of 55 random layers found a packing over 0.1 eV lower for 3 of them, by up to 0.3 eV (16%). It moved their changes of work function, which depend strongly on the packing, by about 0.14 eV (12%) on average, and by up to 1.6 eV. Finer k-points moved 16 layers' energies by at most 0.02 eV (0.3% on average). The layer is a perfect crystal with at most three molecules in its cell, on a flat face. So small a cell can space the heads unevenly, which overstates a layer's crowding. A real layer has disordered chains, domains and pinholes, and may rebuild the face, as thiolates do on Cu, Ag and Au by binding adatoms. The search started from the stated form of the head, with acidic protons free to move, so another form may be lower. No barrier to forming the layer, or to its falling apart, was calculated. The energies leave out the entropy that a gas loses on binding, and any solvent, so they don't by themselves say which density forms. ", "face": {"name": "bare Ta(110)", "made": "The slab was cut from the bulk crystal, with 4 atomic layers. The lowest 2 are held at the bulk's places. It keeps the lattice constants of r²SCAN+rVV10, and was relaxed again in each layer's own cell."}, "molecule": {"formula": "C₁₂H₂₇O₃P", "smiles": "OP(=O)(O)CCCCCCCCCCCC", "R": "dodecyl"}, "equation": "R–PO(OH)₂ → RPO₃H* + ½ H₂", "notation": "* marks what is on the face, and a negative energy is downhill from the clean face and the gas. A tilt is from the face's normal, and the thickness runs from the clean face's highest atom to each molecule's highest, both other than H, and is averaged over the cell's molecules. The change of work function is that of the vacuum level over the face, against that under the slab.", "layers": [{"molecules_per_nm²": 5.21, "area_per_molecule_Å²": 19.2, "molecules_in_the_cell": 2, "k_points": "5×9", "energy_of_the_equation_per_molecule_eV": {"rev-vdW-DF2": -3.92, "r²SCAN+rVV10": -4.21, "optB88-vdW": -4.45, "BEEF-vdW": -3.13}, "energy_per_area_in_rev-vdW-DF2_eV_per_nm²": -20.4, "change_of_work_function_eV": {"rev-vdW-DF2": -2.76, "r²SCAN+rVV10": -2.97, "optB88-vdW": -2.73, "BEEF-vdW": -2.7}, "work_function_of_the_clean_slab_eV": {"rev-vdW-DF2": 5.07, "r²SCAN+rVV10": 5.0, "optB88-vdW": 4.99, "BEEF-vdW": 5.01}, "tilt_of_each_tail_degrees": [25, 25], "thickness_Å": 17.1, "gauche_bonds_within_the_cell's_tails": 0, "each_molecule's_bonds_to_the_face_Å": ["O–Ta 2.20, O–Ta 2.23", "O–Ta 2.23, O–Ta 2.27, O–Ta 2.34, O–Ta 2.35"], "packings_relaxed_with_the_potential": 236, "DFT's_other_packings_above_it_eV_per_molecule": [0.11, 0.13, 0.19, 0.27, 0.3]}, {"molecules_per_nm²": 4.35, "area_per_molecule_Å²": 23.0, "molecules_in_the_cell": 1, "k_points": "8×10", "energy_of_the_equation_per_molecule_eV": {"rev-vdW-DF2": -3.96, "r²SCAN+rVV10": -4.19, "optB88-vdW": -4.53, "BEEF-vdW": -3.5}, "energy_per_area_in_rev-vdW-DF2_eV_per_nm²": -17.2, "change_of_work_function_eV": {"rev-vdW-DF2": -2.46, "r²SCAN+rVV10": -2.66, "optB88-vdW": -2.43, "BEEF-vdW": -2.39}, "work_function_of_the_clean_slab_eV": {"rev-vdW-DF2": 5.04, "r²SCAN+rVV10": 5.0, "optB88-vdW": 4.99, "BEEF-vdW": 5.01}, "tilt_of_each_tail_degrees": [39], "thickness_Å": 15.5, "gauche_bonds_within_the_cell's_tails": 0, "each_molecule's_bonds_to_the_face_Å": ["O–Ta 2.10, O–Ta 2.17"], "packings_relaxed_with_the_potential": 236, "DFT's_other_packings_above_it_eV_per_molecule": [0.11, 0.13]}, {"molecules_per_nm²": 3.72, "area_per_molecule_Å²": 26.8, "molecules_in_the_cell": 2, "k_points": "4×9", "energy_of_the_equation_per_molecule_eV": {"rev-vdW-DF2": -4.05, "r²SCAN+rVV10": -4.34, "optB88-vdW": -4.56, "BEEF-vdW": -3.45}, "energy_per_area_in_rev-vdW-DF2_eV_per_nm²": -15.1, "change_of_work_function_eV": {"rev-vdW-DF2": -2.36, "r²SCAN+rVV10": -2.53, "optB88-vdW": -2.33, "BEEF-vdW": -2.3}, "work_function_of_the_clean_slab_eV": {"rev-vdW-DF2": 4.97, "r²SCAN+rVV10": 5.0, "optB88-vdW": 4.98, "BEEF-vdW": 5.0}, "tilt_of_each_tail_degrees": [49, 49], "thickness_Å": 13.5, "gauche_bonds_within_the_cell's_tails": 0, "each_molecule's_bonds_to_the_face_Å": ["O–Ta 2.26, O–Ta 2.27, O–Ta 2.29, O–Ta 2.29", "O–Ta 2.17, O–Ta 2.19"], "packings_relaxed_with_the_potential": 234, "DFT's_other_packings_above_it_eV_per_molecule": [0.09, 0.27, 0.32]}], "between_the_densities": {"molecules_per_nm²_with_the_lowest_energy_per_molecule": {"rev-vdW-DF2": 3.72, "r²SCAN+rVV10": 3.72, "optB88-vdW": 3.72, "BEEF-vdW": 4.35}, "one_density_is_within_0.05_eV_of_the_lowest_in_every_method": false, "energy_of_each_added_molecule_eV": {"from 3.72 to 4.35 per nm²": {"rev-vdW-DF2": -3.5, "r²SCAN+rVV10": -3.3, "optB88-vdW": -4.3, "BEEF-vdW": -3.8}, "from 4.35 to 5.21 per nm²": {"rev-vdW-DF2": -3.7, "r²SCAN+rVV10": -4.3, "optB88-vdW": -4.1, "BEEF-vdW": -1.3}}, "note": "An added molecule's energy is a small difference between two layers, which magnifies their errors several times."}, "structure_of_one_layer": {"molecules_per_nm²": 4.35, "cell_Å": [[4.754, 2.689, 0.0], [-3.803, 2.689, 0.0], [0.0, 0.0, 48.0]], "atoms_Å": ["Ta 0.95 1.34 1.00 held", "Ta 1.90 2.69 3.33 held", "Ta -1.89 1.37 5.65", "Ta -0.95 2.70 8.12", "Ta 0.00 4.03 1.00 held", "Ta 0.00 0.00 3.33 held", "Ta 0.94 1.32 5.65", "Ta 1.90 2.69 7.73", "Ta -1.90 1.34 1.00 held", "Ta -0.95 2.69 3.33 held", "Ta 0.00 4.04 5.66", "Ta -0.02 -0.02 8.10", "O 3.63 5.51 10.21", "P 2.40 5.05 11.01", "O 1.06 5.23 10.26", "O 2.61 3.54 11.45", "C 2.28 6.02 12.52", "C 3.54 5.99 13.39", "C 3.48 7.02 14.51", "C 4.69 6.98 15.45", "C 4.67 8.09 16.50", "C 5.88 8.06 17.44", "C 5.86 9.18 18.49", "C 7.06 9.17 19.43", "C 7.02 10.29 20.46", "C 8.20 10.29 21.44", "C 8.14 11.44 22.45", "C 9.31 11.45 23.43", "H 3.38 3.09 10.98", "H 2.09 7.05 12.17", "H 1.39 5.68 13.07", "H 4.43 6.18 12.76", "H 3.67 4.97 13.82", "H 2.55 6.88 15.10", "H 3.40 8.03 14.06", "H 5.62 7.06 14.86", "H 4.73 6.00 15.95", "H 3.74 8.02 17.10", "H 4.62 9.08 16.00", "H 6.81 8.13 16.85", "H 5.92 7.08 17.96", "H 4.93 9.10 19.09", "H 5.80 10.16 17.97", "H 7.99 9.25 18.83", "H 7.12 8.19 19.94", "H 6.08 10.22 21.04", "H 6.98 11.27 19.94", "H 9.15 10.35 20.87", "H 8.23 9.32 21.98", "H 8.11 12.40 21.90", "H 7.19 11.38 23.01", "H 9.25 12.29 24.13", "H 10.28 11.52 22.90", "H 9.34 10.52 24.02"]}, "run_times": ["rev-vdW-DF2 relaxation of a molecule in VASP, with the learned potential PET-MAD-S choosing the steps, 4 runs (43 atoms): 391 to 605 s each on 32 vCPUs (AMD EPYC, Intel Xeon).", "single points of a molecule in VASP, in rev-vdW-DF2, optB88-vdW, BEEF-vdW (43 atoms): 412 s on 32 vCPUs (AMD EPYC).", "single points of a molecule in VASP, in r²SCAN+rVV10 (43 atoms): 683 s on 32 vCPUs (AMD EPYC).", "rev-vdW-DF2 relaxation of a molecule in VASP, with the learned potential PET-MAD-S choosing the steps (2 atoms): 160 s on 8 vCPUs (AMD EPYC).", "single points of a molecule in VASP, in rev-vdW-DF2, optB88-vdW, BEEF-vdW (2 atoms): 206 s on 8 vCPUs (AMD EPYC).", "single points of a molecule in VASP, in r²SCAN+rVV10 (2 atoms): 183 s on 8 vCPUs (AMD EPYC).", "search over packings with the learned potential PET-MAD-S and D3, 12 runs (44 to 112 atoms): 200 to 1,187 s each on 32 vCPUs (AMD EPYC, Intel Xeon).", "rev-vdW-DF2 relaxation in VASP, with the learned potential PET-MAD-S choosing the steps, 14 runs (54 to 112 atoms): 1,064 to 5,573 s each on 32 vCPUs (AMD EPYC, Intel Xeon).", "rev-vdW-DF2 relaxation in VASP, with the learned potential PET-MAD-S choosing the steps, 7 runs (12 to 28 atoms): 603 to 3,220 s each on 16 vCPUs (AMD EPYC, Intel Xeon).", "single points in VASP, in rev-vdW-DF2, optB88-vdW, BEEF-vdW, 3 runs (54 to 112 atoms): 3,178 to 4,319 s each on 32 vCPUs (AMD EPYC, Intel Xeon).", "single points in VASP, in r²SCAN+rVV10, 6 runs (12 to 112 atoms): 2,747 to 8,000 s each on 32 vCPUs (AMD EPYC, Intel Xeon).", "single points in VASP, in rev-vdW-DF2, with spin, 3 runs (54 to 112 atoms): 1,143 to 1,599 s each on 32 vCPUs (AMD EPYC, Intel Xeon).", "single points in VASP, in rev-vdW-DF2, optB88-vdW, BEEF-vdW, 3 runs (12 to 28 atoms): 2,483 to 9,049 s each on 16 vCPUs (AMD EPYC).", "search over packings with the learned potential PET-MAD-S and D3, 6 runs (24 to 54 atoms): 95 to 278 s each on 16 vCPUs (AMD EPYC, Intel Xeon)."]}